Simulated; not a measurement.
{"formula": "Na4CdTeO6", "space_group": "C2", "property": "band gap", "method": {"name": "HSE06, without phonons or spin–orbit coupling, but for the values that name the coupling", "program": "dft", "known_error": "In our tests on 31 oxides and halides of Zn, Cd, Ga, In, Ge, Sn or Sb, HSE06's gap was nearly always narrower than the measured one, by 0.55 eV on average."}, "notes": ["HSE06's band edges were sought on its k-mesh, at points where the ground state's bands lie at or near their edges, and where its own levels pointed to a narrower gap. So a place that symmetry doesn't fix is usually taken from those bands, and is only rough.", "The change that spin–orbit coupling makes to the gap is from HSE06 made self-consistent with it.", "Coordinates of k are in the reciprocal axes of the conventional cell."], "values": {"band_gap_eV": 3.63, "gap_type": "indirect", "valence_top_at": "near k = (0.56, 0, −0.56)", "conduction_bottom_at": "Γ", "least_direct_gap_eV": 3.68, "least_direct_gap_at": "Γ", "band_gap_with_spin_orbit_eV": 3.63, "least_direct_gap_with_spin_orbit_eV": 3.67}, "structure": {"cell": {"a": 5.687, "b": 9.76, "c": 5.693, "beta": 110.36}, "sites": [["Na", "2a", 0, 0, 0], ["Na", "2a", 0, 0.3248, 0], ["Na", "2a", 0, 0.664, 0], ["Na", "2b", 0, 0.1632, 0.5], ["Cd", "2b", 0, 0.8305, 0.5], ["Te", "2b", 0, 0.496, 0.5], ["O", "4c", 0.2079, 0.6402, 0.715], ["O", "4c", 0.2105, 0.4934, 0.294], ["O", "4c", 0.2177, 0.3562, 0.7159]], "relaxed_in": "r²SCAN", "starting_structure": "a guess, made by putting other elements into another crystal's structure, and relaxing or resizing it with learned potentials"}, "ground_state": {"method": "r²SCAN", "program": "dft", "energy_above_hull_meV_per_atom": 0, "band_gap_eV": 2.59, "band_gap_with_spin_orbit_eV": 2.58, "magnetic_order": "none"}, "run_times": {"this_property": ["HSE06 single point with band energies, 2 runs (12 atoms): 12 s (3×3×3 k-mesh, bands at 1 k-point) and 19 s (4×4×4 k-mesh, bands at 2 k-points) on 16 vCPUs (Intel Xeon).", "HSE06+SOC single point with band energies (12 atoms, 3×3×3 k-mesh, bands at 1 k-point): 74 s on 16 vCPUs (Intel Xeon).", "Together these used 28 vCPU-minutes."]}}